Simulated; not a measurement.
{"formula": "SrSnSi3O9", "space_group": "P-6c2", "property": "effective masses", "method": {"name": "r²SCAN without spin–orbit coupling or phonons, as the bare bands' conductivity masses, averaged over each edge's carriers at 300 K", "program": "The DFT code and BoltzTraP2 26.3.1", "known_error": "We have no test on bands as narrow as its holes', whose masses depend strongly on the functional, and whose real carriers often hop as small polarons, while in our tests the electrons' masses of 12 semiconductors were 8% off HSE06's."}, "notes": ["A carrier's mass is the harmonic mean over directions.", "The distance to the next band is the least at one k-point, among the states within 0.1 eV of the edge.", "The remaining notes are on the crystal's structure and ground state.", "The gap in r²SCAN is typically 20 to 30% too narrow, by our tests."], "caution": "Some of these results are doubtful; see the notes after them.", "values": {"electron_mass_mₑ": 0.51, "electron_masses_by_direction_mₑ": {"in the ab plane": 0.54, "along c": 0.47}, "electron_density_of_states_mass_mₑ": 0.51, "effective_density_of_conduction_states_at_300_K_per_cm3": 9e+18, "conduction_bottom_at": "Γ", "distance_to_the_next_conduction_band_eV": 1.58, "hole_mass_mₑ": 3.6, "hole_masses_by_direction_mₑ": {"in the ab plane": 6.9, "along c": 1.8}, "hole_density_of_states_mass_mₑ": 7.9, "effective_density_of_valence_states_at_300_K_per_cm3": 5.6e+20, "valence_top_at": "K", "distance_to_the_next_valence_band_eV": 0.13}, "structure": {"cell": {"a": 6.614, "c": 9.902}, "sites": [["Sr", "2a", 0, 0, 0], ["Sn", "2c", "1/3", "2/3", 0], ["Si", "6k", 0.4379, 0.0497, 0.25], ["O", "6k", 0.4157, 0.2852, 0.25], ["O", "12l", 0.0873, 0.3969, 0.1135]], "relaxed_in": "r²SCAN", "starting_structure": "a guess, made by putting other elements into another crystal's structure, and relaxing or resizing it with learned potentials"}, "ground_state": {"method": "r²SCAN", "program": "dft", "energy_above_hull_meV_per_atom": 0, "magnetic_order": "none"}, "notes_on_the_results": {"notes": ["HSE06 puts the valence top at M, so the holes' masses may differ from these."]}, "run_times": {"this_property": ["r²SCAN single point with band energies, 5 runs (28 atoms, 48 k-points): from 13 s (bands at 24 k-points) to 83 s (bands at 320 k-points) on 16 vCPUs (AMD EPYC), summing to 3.7 min.", "BoltzTraP2, band interpolation and Boltzmann transport (28 atoms, 7 bands, 261 irreducible k-points): 5 s on 4 vCPUs (Intel Xeon).", "Together these used 60 vCPU-minutes."]}}